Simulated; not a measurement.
{"formula": "La2RhB10", "space_group": "Pbam", "property": "plasma frequency and Fermi velocity", "method": {"name": "r²SCAN", "program": "The DFT code and BoltzTraP2 26.3.1", "known_error": "In our tests on 28 metals, its plasma frequencies missed the measured ones by 13% in the median and were mostly too high, most of all in the magnets Fe and FeSn, at 1.7 and 2.6 times the measured."}, "notes": ["BoltzTraP2 interpolated the bands from 138 irreducible k-points. The sums over the Fermi surface are at 300 K, without spin–orbit coupling. The plasma frequency is Drude's, unscreened. All electrons are taken to have one mean free path λ, which isn't calculated. Correlations that make electrons heavier are left out."], "structure": {"cell": {"a": 5.774, "b": 11.515, "c": 4.241}, "sites": [["La", "4g", 0.2072, 0.3655, 0], ["Rh", "2b", 0, 0, 0.5], ["B", "4h", 0.0561, 0.1923, 0.5], ["B", "4h", 0.1197, 0.5436, 0.5], ["B", "4h", 0.139, 0.6969, 0.5], ["B", "8i", 0.2168, 0.1175, 0.2009]], "relaxed_in": "r²SCAN", "starting_structure": "a guess, made by putting other elements into another crystal's structure, and relaxing or resizing it with learned potentials"}, "values": {"plasma_frequency_eV": 2.99, "rms_fermi_velocity_1e5_m_per_s": 4.67, "resistivity_times_mean_free_path_1e-16_ohm_m2": 26.7, "lowest_plasma_frequency_eV": 2.69, "highest_plasma_frequency_eV": 3.51, "resistivity_times_mean_free_path_along_best_axis_1e-16_ohm_m2": 20.7, "resistivity_times_mean_free_path_along_worst_axis_1e-16_ohm_m2": 32.0}, "ground_state": {"method": "r²SCAN", "program": "dft", "energy_above_hull_meV_per_atom": 0, "magnetic_order": "none"}, "notes_on_the_results": {"notes": ["The plasma frequency is 3.51 eV along c, 2.71 along b and 2.69 along a, with a root mean square of 2.99. On their own k-mesh, these sums have 0.17 states per eV and atom at the Fermi level.", "The resistivity times λ is 20.7 × 10⁻¹⁶ Ω m² along c, 30.5 along a and 32.0 along b, with a harmonic mean of 26.7."]}, "run_times": {"this_property": ["r²SCAN single point with band energies, 3 runs (26 atoms, 180 k-points): from 15 s (bands at 56 k-points) to 48 s (bands at 320 k-points) on 16 vCPUs (AMD EPYC), summing to 86 s.", "BoltzTraP2, band interpolation and Boltzmann transport, 2 runs (26 atoms, 6 bands): 4 s (56 irreducible k-points) and 4 s (138 irreducible k-points) on 4 vCPUs (AMD EPYC).", "Together these used 23 vCPU-minutes."]}}